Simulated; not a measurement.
{"series": "Adsorption of the compounds MH4 on Ge(100)-(2×1), with one Cl on each dimer atom", "what_changes": "the central atom M", "about": "These values are gathered from the members' own records, and the series may have further members that aren't given here. A pair of members is compared in the methods that have both. The methods disagree on it if two put it in opposite orders, each by more than any stated margin, and it's otherwise too close to tell if one is within that margin. Signs are counted likewise. A percentage is null where the mean size is within the margin. Agreement between methods doesn't show that they're right.", "quantities": [{"quantity": "adsorption energy, in eV", "methods_and_checks": ["Plane-wave PAW DFT, with one adsorbate in a periodic slab's cell. A learned potential proposed the poses, r²SCAN+rVV10 relaxed the best, and the other functionals took its lowest structure, which they relaxed again on metals and left as it was elsewhere, so another form may be lower in them. Each value is for the lowest structure found in which the adsorbate stays whole, counted from the clean slab and the free adsorbate, and is negative for binding. A member that reacted in every start, or in effect in its lowest structure, is missing. Reactions weren't searched for and no barrier was calculated, so a member with no remark on a lower product may be only metastable too. Members can also differ in their cell, as each one's coverage shows, and unlike surfaces in their slab's thickness and in how fully they're ended."], "members": [{"member": "CH4", "note": "0.8 per nm²; no bond to the surface; its class is unchecked against measurements", "r²SCAN+rVV10": -0.11, "rev-vdW-DF2": -0.09, "RPBE-D3": -0.11, "HSE06-D3": -0.12, "ωB97M-V": -0.12}, {"member": "SiH4", "note": "0.8 per nm²; no bond to the surface; its class is unchecked against measurements", "r²SCAN+rVV10": -0.13, "rev-vdW-DF2": -0.12, "RPBE-D3": -0.13, "HSE06-D3": -0.18, "ωB97M-V": -0.15}, {"member": "GeH4", "note": "0.8 per nm²; no bond to the surface; its class is unchecked against measurements", "r²SCAN+rVV10": -0.14, "rev-vdW-DF2": -0.12, "RPBE-D3": -0.14, "HSE06-D3": -0.19, "ωB97M-V": -0.16}], "agreement": {"margin": 0.05, "all methods": {"on_each_member's_sign": {"agree": 3, "disagree": 0}, "on_each_pair's_order": {"agree": 0, "disagree": 0, "too_close_to_tell": 3}}, "rev-vdW-DF2 against r²SCAN+rVV10": {"on_each_member's_sign": {"agree": 3, "disagree": 0}, "on_each_pair's_order": {"agree": 0, "disagree": 0, "too_close_to_tell": 3}, "mean_difference": 0.0167, "mean_absolute_difference_as_percent_of_the_mean_size": 13.2, "mean_absolute_difference_in_changes_between_members_as_percent_of_their_mean_size": null}, "RPBE-D3 against r²SCAN+rVV10": {"on_each_member's_sign": {"agree": 3, "disagree": 0}, "on_each_pair's_order": {"agree": 0, "disagree": 0, "too_close_to_tell": 3}, "mean_difference": 0.0, "mean_absolute_difference_as_percent_of_the_mean_size": 0.0, "mean_absolute_difference_in_changes_between_members_as_percent_of_their_mean_size": null}, "HSE06-D3 against r²SCAN+rVV10": {"on_each_member's_sign": {"agree": 3, "disagree": 0}, "on_each_pair's_order": {"agree": 0, "disagree": 0, "too_close_to_tell": 3}, "mean_difference": -0.0367, "mean_absolute_difference_as_percent_of_the_mean_size": 28.9, "mean_absolute_difference_in_changes_between_members_as_percent_of_their_mean_size": null}, "ωB97M-V against r²SCAN+rVV10": {"on_each_member's_sign": {"agree": 3, "disagree": 0}, "on_each_pair's_order": {"agree": 0, "disagree": 0, "too_close_to_tell": 3}, "mean_difference": -0.0167, "mean_absolute_difference_as_percent_of_the_mean_size": 13.2, "mean_absolute_difference_in_changes_between_members_as_percent_of_their_mean_size": null}}}]}